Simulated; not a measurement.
{"property": "local vibrational modes of a defect", "host": "4H-SiC", "formula": "SiC", "defect": "Si on a site of C paired with a vacancy of C", "symbol": "Si_C–v_C", "charge": "+2", "space_group_of_the_host": "P6_3mc", "series": ["Local modes of Si on a site of C paired with another defect, in 4H-SiC", "Local modes of Si_C–v_C in 4H-SiC, by charge", "Local modes of Si_C–v_C(+2) across hosts"], "method": "Every value is calculated by DFT, and not measured, in the plane-wave PAW program VASP 6.6.1, and is in the meta-GGA r²SCAN unless it's under another method's name. The cell has 96 sites, on the lattice of r²SCAN in our DFT code, with one mean-value k-point, a cutoff of 500 eV and the PAW files C_GW_new and Si. Its charge has a uniform background, and its forces no correction for that. Each run began with a rough one in PBEsol, from neutral atoms, whose mismatch in charge can set off a BRMIX warning there. The form and spin that it starts from were the lowest at this charge in HSE06, in a search of many sites, shapes and spins in our DFT code, on an earlier build, in which this charge is stable for some Fermi levels. That leaves out states whose carrier spreads into the host's bands. Such a search misses a lower form in about 4% of cases. r²SCAN relaxed that start, and moved the light atom (Si#1) by ±0.02 Å along three axes. The other force constants began as the perfect supercell's in r²SCAN, with guessed springs for new bonds. Those that a local mode needs were then calculated, by further moves along it, until at least 95% of it lay along calculated moves. That analysis is by our own code. To compare methods, the screened hybrid HSE06 and the GGAs PBEsol and RPBE were each set to relax the defect in that cell, and to move it there along the highest of those modes, up to three (only the highest of a degenerate set), allowing for a small change in their shape. All keep that one lattice. Each method's own would change its values. There is no dispersion term, spin–orbit coupling, temperature or zero-point expansion of the lattice.", "lab_check": "For modes of heavier atoms, r²SCAN passed a check against 45 measured lines in semiconductors, with none in an oxide. It found no mode for one. Its harmonic values of the rest were 2.0% off on average and 9% at worst, and its changes between defects in one host were 8% off, with the right sign in 269 of the 270 that were over 3%. HSE06 was about 2% off, and PBEsol and RPBE 3 to 4% too low. Over both H and heavier atoms, 45 isotope shifts were 4.6% off. Most of the measured lines were read in abstracts, reviews and tables, and no mode in a gap of the host's bands was among them.", "known_error": "In 95 defects in oxides, nitrides and other crystals with wide gaps, a cell of about twice this size changed local modes by 0.5% on average and 2.6% at most, but for one that relaxed otherwise. A 2×2×2 k-mesh changed those of about 120 defects by 0.2% on average and 3% at most. Harder PAW files at 950 eV changed 115 defects' modes by 0.5% on average and 7% at most. Moving every atom changed three defects' by at most 0.2%. A mode near a band's edge can count as local in one cell and not in another, and one can be missed if it's weakly localised, above all in a gap, or if it lies mostly on a displaced neighbour. Under 1,000 cm⁻¹ HSE06's values, which come from its forces, are now and then rough. ", "definitions": "A local mode here lies outside the perfect crystal's phonon bands (over 1% above their top, or in a gap and 2.5% clear of them), and has at least 30% of its kinetic energy on the light atoms and their neighbours. The defect's other atoms may have modes of their own, which are given apart, and only where they were calculated and lie over 2% above the bands. The point group is that of the atoms within about 3 Å of the defect, to 0.05 Å. Modes that it makes degenerate are given as one, at their mean, since the cell's shape and its k-points can split them, and can lower the point group too. Wavenumbers are harmonic unless they're called anharmonic, and are for each element's commonest isotope. Whether a mode shows in infrared absorption or Raman scattering isn't calculated. A light atom's force constants and own wavenumbers are with every other atom held, along its three principal axes, and aren't lines of a spectrum. Its quartiles are those of the wavenumbers among which its kinetic energy along that axis is shared once all atoms move. Inside the host's bands these are rough, since they rest mostly on the perfect crystal's force constants, and are no sharp lines. A small v is a vacancy.", "structure_in_r²SCAN": {"shape": "One Si lies on a 4-fold site of C, with 4 Si at 2.15 to 2.20 Å. A 4-fold site of C is empty, 2.92 Å from the Si.", "point_group": "C1", "atoms_Å": {"Si#1": "0.000 0.000 0.000", "Si#2": "0.082 0.151 -2.147", "Si#3": "1.836 -0.858 0.736", "Si#4": "-1.766 -1.060 0.733", "Si#5": "0.049 2.080 0.721"}, "largest_force_left_eV/Å": 0.009}, "electrons_in_r²SCAN": {"net_spin_μB": 0, "least_gap_within_one_spin_at_the_k_point_eV": 1.7, "energies_of_other_net_spins_above_it_unrelaxed_eV": {"2 μB": 1.6}}, "top_of_the_host's_phonon_bands_in_r²SCAN": "956 cm⁻¹, from the force constants of a perfect cell of 160 sites. Those lack the long-range field of the longest longitudinal optical waves, which may lie higher, or in a gap. Without that field a gap among the optical bands can also close, and a mode in it then isn't listed.", "local_modes": [{"r²SCAN_wavenumber_cm⁻¹": 671, "degeneracy": 1, "lies": "in the gap between the host's phonon bands, from 627 to 740 cm⁻¹", "shares_of_its_kinetic_energy": {"Si#1": 0.44, "Si#2": 0.24, "Si#3": 0.15}, "moves_for_a_longest_of_1": {"Si#1": "0.37 -0.26 0.89", "Si#2": "-0.01 0.06 -0.73", "Si#3": "-0.48 0.24 -0.23", "Si#4": "0.06 0.02 -0.04"}, "changes_of_bonds_with_those_moves": {"Si#1–Si#2": 1.63, "Si#1–Si#3": -1.31, "Si#1–Si#4": -0.2}, "direction_of_Si#1's_move": "27° from the c axis", "isotopes_in_r²SCAN": [{"change": "³⁰Si in place of ²⁸Si at Si#1", "wavenumber_cm⁻¹": 661, "shift_cm⁻¹": -9.9}], "by_method_cm⁻¹": {"r²SCAN": 671, "HSE06": 671, "PBEsol": 648, "RPBE": 654}, "methods'_range_as_%_of_their_mean": 3.6}, {"r²SCAN_wavenumber_cm⁻¹": 649, "degeneracy": 1, "lies": "in the gap between the host's phonon bands, from 627 to 740 cm⁻¹", "shares_of_its_kinetic_energy": {"Si#1": 0.43, "Si#3": 0.21, "Si#4": 0.12, "Si#2": 0.1}, "moves_for_a_longest_of_1": {"Si#1": "0.92 -0.03 -0.38", "Si#2": "-0.04 -0.01 0.48", "Si#3": "-0.59 0.31 -0.24", "Si#4": "-0.43 -0.22 0.20"}, "changes_of_bonds_with_those_moves": {"Si#1–Si#2": -0.9, "Si#1–Si#3": -1.37, "Si#1–Si#4": 1.38, "Si#1–Si#5": 0.17}, "direction_of_Si#1's_move": "67° from the c axis", "isotopes_in_r²SCAN": [{"change": "³⁰Si in place of ²⁸Si at Si#1", "no_value": "It then mixes with other modes, or no longer counts as local."}], "by_method_cm⁻¹": {"r²SCAN": 649, "HSE06": 650, "PBEsol": 625, "RPBE": 634}, "methods'_range_as_%_of_their_mean": 3.8}], "light_atoms_in_r²SCAN": [{"atom": "Si#1", "neighbours_Å": {"Si#2": 2.154, "Si#3": 2.156, "Si#4": 2.187, "Si#5": 2.202}, "principal_axes": [{"axis": "-0.28 0.24 -0.93", "force_constant_eV/Å²": 28.0, "own_wavenumber_cm⁻¹": 522, "quartiles_cm⁻¹": [240, 580, 670]}, {"axis": "0.96 0.05 -0.27", "force_constant_eV/Å²": 25.7, "own_wavenumber_cm⁻¹": 500, "quartiles_cm⁻¹": [210, 570, 650]}, {"axis": "0.02 0.97 0.25", "force_constant_eV/Å²": 22.1, "own_wavenumber_cm⁻¹": 464, "quartiles_cm⁻¹": [230, 420, 620]}]}], "bonds_by_method_Å": {"mean from Si#1 to Si#2, Si#3, Si#4 and Si#5": {"r²SCAN": 2.175, "HSE06": 2.178, "PBEsol": 2.185, "RPBE": 2.183}}, "host_crystal": {"primitive_cell_Å": ["3.0779 0.0000 0.0000", "-1.5390 2.6655 0.0000", "0.0000 0.0000 10.0772"], "supercell_matrices": {"96 sites": [[4, 2, 0], [-2, 2, 0], [1, 2, 1]]}}, "run_times": ["r²SCAN relaxation, force constants and local modes, in VASP, in the small cell (95 atoms): 1,202 s on 16 vCPUs (Intel Xeon).", "HSE06 relaxation and displacements, in VASP, in the small cell (95 atoms): 1,073 s on 32 vCPUs (AMD EPYC).", "PBEsol relaxation and displacements, in VASP, in the small cell (95 atoms): 281 s on 16 vCPUs (AMD EPYC).", "RPBE relaxation and displacements, in VASP, in the small cell (95 atoms): 344 s on 16 vCPUs (AMD EPYC).", "r²SCAN single point at another spin, in VASP, in the small cell (95 atoms): 116 s on 16 vCPUs (AMD EPYC)."]}